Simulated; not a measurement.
{"formula": "Ba2Ti3Ta4O18", "space_group": "P2_1/c", "property": "effective masses", "method": {"name": "r²SCAN without spin–orbit coupling or phonons, as the bare bands' conductivity masses, averaged over each edge's carriers at 300 K", "program": "The DFT code and BoltzTraP2 26.3.1", "known_error": "We have no test on bands as narrow as its holes', whose masses depend strongly on the functional, and whose real carriers often hop as small polarons, while in our tests the electrons' masses of 12 semiconductors were 8% off HSE06's."}, "notes": ["A carrier's mass is the harmonic mean over directions.", "The distance to the next band is the least at one k-point, among the states within 0.1 eV of the edge.", "Coordinates of k are in the reciprocal axes of the conventional cell.", "The remaining notes are on the crystal's structure and ground state.", "In a wide-gap oxide of Ti, V, Nb, Ta, Mo or W, the gap in r²SCAN is typically 0 to 15% below the measured edge of absorption, by our tests."], "values": {"electron_mass_mₑ": 1.8, "electron_masses_by_direction_mₑ": {"at 9° from a": 1.1, "along b": 2.4, "at 9° from the normal to the ab plane": 2.7}, "electron_density_of_states_mass_mₑ": 1.7, "effective_density_of_conduction_states_at_300_K_per_cm3": 5.8e+19, "conduction_bottom_at": "zone-boundary point k = (0.5, 0, 0)", "distance_to_the_next_conduction_band_eV": 0.08, "hole_mass_mₑ": 11, "hole_masses_by_direction_mₑ": {"along b": 8.7, "at 21° from the normal to the ab plane": 9.2, "at 7° from [10−1]": 20}, "hole_density_of_states_mass_mₑ": 11, "effective_density_of_valence_states_at_300_K_per_cm3": 9.7e+20, "valence_top_at": "near k = (0, 0, 0.33)", "distance_to_the_next_valence_band_eV": 0.0}, "structure": {"cell": {"a": 10.053, "b": 9.989, "c": 7.333, "beta": 111.37}, "sites": [["Ba", "4e", 0.2008, 0.0865, 0.6406], ["Ti", "2a", 0, 0, 0], ["Ti", "4e", 0.376, 0.0142, 0.2842], ["Ta", "4e", 0.1044, 0.7474, 0.7479], ["Ta", "4e", 0.4868, 0.7303, 0.4909], ["O", "4e", 0.0171, 0.5892, 0.2715], ["O", "4e", 0.0696, 0.1605, 0.9225], ["O", "4e", 0.0996, 0.6692, 0.9782], ["O", "4e", 0.1924, 0.5701, 0.6728], ["O", "4e", 0.2985, 0.675, 0.3432], ["O", "4e", 0.3231, 0.1709, 0.3652], ["O", "4e", 0.4052, 0.0896, 0.0635], ["O", "4e", 0.4191, 0.5847, 0.034], ["O", "4e", 0.4913, 0.6633, 0.7421]], "relaxed_in": "r²SCAN", "starting_structure": "a guess, made by putting other elements into another crystal's structure, and relaxing or resizing it with learned potentials"}, "ground_state": {"method": "r²SCAN", "program": "dft", "energy_above_hull_meV_per_atom": 1, "magnetic_order": "none"}, "run_times": {"this_property": ["r²SCAN single point with band energies, 7 runs (54 atoms, 20 k-points): from 13 s (bands at 1 k-point) to 4.5 min (bands at 320 k-points) on 16 vCPUs (Intel Xeon), summing to 14 min.", "BoltzTraP2, band interpolation and Boltzmann transport (54 atoms, 17 bands, 435 irreducible k-points): 17 s on 4 vCPUs (AMD EPYC).", "Together these used 3.7 vCPU-hours."]}}